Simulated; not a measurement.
{"material": "Fddd Ag₂SeO₄(001) on Pmn2₁ Cu₂MgSiS₄(110)", "family": "junctions of semiconductors and insulators", "design": {"substrate": "Cu2MgSiS4", "film": "Ag2SeO4", "fit": 1}, "method": "One abrupt interface between two stoichiometric slabs in vacuum, at 0 K, with the film strained to the substrate. Indices are on the axes of each space group's standard setting. Each crystal was relaxed beforehand in r²SCAN+rVV10 in VASP. The learned potential PET-MAD ranked its faces and endings, and with D3 chose the arrangement, and but for magnetic metals and some other magnets set the film's thinning and inner displacements and each slab's far face, which DFT holds as they are. r²SCAN+rVV10 in our DFT code (PAW, 480 eV, dipole correction) relaxed up to 6 Å on each side of the interface, and the same atoms of each slab alone, for up to three pairs of endings. The values are those of the pair with the highest work of separation less the cost of its two cuts, which is the potential's less what the bare slabs gain in DFT. Band edges are those of the unstrained bulk crystals in HSE06, plus any spin–orbit shift from r²SCAN in VASP, lined up by the atoms' potentials in each slab's middle, and followed to the interface along any field there.", "check_against_measurements": {"summary": "The valence offsets were compared with published measurements on 103 pairs, whatever face was measured, and the conduction offsets on 40, many of them derived from measured gaps. They were 0.91 and 0.93 eV off (root mean square). Half of the valence offsets were within 0.38 eV, but 19 missed by over 1 eV, and the worst by 3.9 eV. Sorted afterwards, those with a face that is said to be made neutral by a partly filled plane, or with a warning of a field, did no better than predicting no change, and those with a gap of over 6 eV were about 1.2 eV off. The work and the dipole are unchecked. About a fifth of the library was added after this comparison: most of its magnets, ordered alloys and semimetals, every crystal of over 24 atoms, and those with Pr, Nd or a noble gas.", "properties": {"valence offset": {"bar": "missed, with a mean error in a change of 0.92 eV, against a bar of 0.35 and 1.76 for predicting no change", "least_change_taken_as_resolved": "0.95 eV"}, "conduction offset": {"bar": "missed, with a mean error in a change of 0.70 eV, against a bar of 0.35 and 1.42 for predicting no change", "least_change_taken_as_resolved": "0.95 eV"}}}, "known_limit": "Our DFT code often warns that a k-mesh, which is shifted off Γ, lacks the crystal's symmetry. For 107 bulk crystals with that warning, the HSE06 gaps were within 0.1 eV of VASP's. Its effect on the slabs is untested.", "warnings": ["Nothing tests how far the two crystals would react in time, or whether this interface could be grown. Other faces, endings or oxygen contents can give very different values."], "caution": "Some of these results are doubtful; see the notes after them.", "substrate": {"formula": "Cu2MgSiS4", "space_group": "Pmn2_1", "lattice_lengths_A": [7.507, 6.385, 6.154], "face": "(110)", "cells_in_the_ending": 1, "outer_planes_before_relaxing": "MgS, CuS at 0.4 Å, CuS at 1.2 Å, SiS at 1.7 Å", "on_the_relaxed_bare_face": "each element's outermost atom lies at a depth of 0.0 Å for S, 0.8 Å for Mg, 0.9 Å for Cu and 1.6 Å for Si", "hse06_gap_eV": 3.11, "r2scan_rvv10_gap_without_spin_orbit_coupling_eV": 2.24, "spin_orbit_coupling_included": true, "bare_ionisation_energy_eV": 5.81, "bare_electron_affinity_eV": 2.71}, "film": {"formula": "Ag2SeO4", "space_group": "Fddd", "lattice_lengths_A": [5.957, 10.39, 12.924], "face": "(001)", "cells_in_the_ending": 1, "outer_planes_before_relaxing": "O₂, Ag₂Se at 1.0 Å, O₂ at 1.9 Å", "on_the_relaxed_bare_face": "each element's outermost atom lies at a depth of 0.0 Å for O, 0.9 Å for Se and 0.9 Å for Ag", "note": "The lattice lengths are the unstrained crystal's, and the bare levels the strained film's.", "hse06_gap_eV": 2.03, "r2scan_rvv10_gap_without_spin_orbit_coupling_eV": 0.72, "spin_orbit_coupling_included": true, "bare_ionisation_energy_eV": 7.17, "bare_electron_affinity_eV": 5.13}, "fit": "2 cells of Ag₂SeO₄(001) on 1 of Cu₂MgSiS₄(110), with [110] along [001], in 60.6 Å² and 162 atoms; the film is strained by +2.8% and −4.7% in the plane and +1.2% along its normal", "values": {"valence_offset_eV": -1.08, "conduction_offset_eV": -2.15, "work_of_separation_J_per_m2": 0.91, "shortest_distance_across_A": 1.98, "interface_dipole_eV": 0.27, "alignment": "staggered (type II), with the lower conduction edge in Ag₂SeO₄ and the higher valence edge in Cu₂MgSiS₄"}, "standard_errors": {"valence_offset_eV": 0.2, "conduction_offset_eV": 0.2, "interface_dipole_eV": 0.2}, "definitions": {"valence_offset_eV": "The film's valence edge less the substrate's.", "conduction_offset_eV": "The film's conduction edge less the substrate's.", "work_of_separation_J_per_m2": "The energy to part the interface into two relaxed slabs, with the film still strained.", "shortest_distance_across_A": "The shortest distance between an atom of the substrate and one of the film.", "interface_dipole_eV": "How far joining raises the film's levels against the substrate's, from where a common vacuum level puts them.", "standard_errors": "Rough allowances for tied endings, a field in a slab, charge in r²SCAN's bands or a semimetal's gap on the k-mesh. They aren't statistical, and leave out the method's own error."}, "search": ["the learned potential PET-MAD, with D3's dispersion, relaxed 32 placings, and has a work of separation of 0.93 J/m² for this one", "Cu₂MgSiS₄ ends, before relaxing and in one cell of its face, in MgS, CuS at 0.4 Å, CuS at 1.2 Å, SiS at 1.7 Å", "Ag₂SeO₄ ends, before relaxing and in one cell of its face, in O₂, Ag₂Se at 1.0 Å, O₂ at 1.9 Å"], "other_endings": [], "bonding": "shortest distance across 1.98 Å (O–Mg, the film's atom first); contacts within 1.17 times their covalent radii and 0.7 Å of both atoms' shortest: O–Mg 3.3 per nm² at 1.98–2.14 Å, O–Cu 1.6 per nm² at 2.18 Å, Ag–S 4.9 per nm² at 2.45–2.70 Å", "structure": {"cell_A": [[6.154, 0.0, 0.0], [0.0, 9.855, 0.0], [0.0, 0.0, 56.0]], "symbols": "Mg S Cu S Cu S Si S S Si S Cu S Cu S Mg Mg S Cu S Cu S Si S S Si S Cu S Cu S Mg Mg S Cu S Cu S Si S S Si S Cu S Cu S Mg Mg S Cu S Cu S Si S S Si S Cu S Cu S Mg O O Ag Ag Se O O O O Ag Ag Se O O O O Ag Ag Se O O O O Ag Ag Se O O O O Ag Ag Se O O O O Ag Ag Se O O O O Ag Ag Se O O O O Ag Ag Se O O O O Ag Ag Se O O O O Ag Ag Se O O O O Ag Ag Se O O O O Ag Ag Se O O O O Ag Ag Se O O O O Ag Ag Se O O", "substrate_atoms": 64, "positions_from_the_learned_potential_A": [[5.86, 2.69, 8.15], [3.65, 2.24, 7.38], [2.94, 4.13, 8.32], [0.83, 4.79, 7.9], [5.84, 8.84, 9.18], [3.76, 8.83, 8.51], [3.1, 0.91, 8.96], [0.94, 0.84, 9.03], [4.08, 5.45, 9.71], [0.08, 5.38, 9.8], [0.88, 7.3, 10.21], [3.18, 7.52, 10.25], [3.84, 1.63, 10.88], [6.13, 1.81, 10.9], [0.67, 3.97, 11.33], [3.13, 3.94, 11.39], [0.04, 8.14, 12.34], [3.76, 8.08, 12.38], [3.07, 0.38, 12.68], [0.8, 0.58, 12.72], [6.15, 4.71, 13.39], [3.88, 4.77, 13.58], [3.12, 6.75, 13.92], [0.99, 6.68, 14.0], [4.06, 1.3, 14.53], [0.05, 1.23, 14.61], [0.8, 3.2, 14.95], [3.07, 3.27, 15.14], [3.88, 7.39, 15.81], [6.15, 7.59, 15.85], [0.69, 9.76, 16.17], [3.14, 9.7, 16.24], [0.06, 3.99, 17.15], [3.76, 3.93, 17.23], [3.07, 6.1, 17.55], [0.8, 6.3, 17.58], [6.15, 0.57, 18.25], [3.88, 0.64, 18.45], [3.12, 2.61, 18.78], [0.99, 2.54, 18.86], [4.06, 7.01, 19.4], [0.05, 6.94, 19.48], [0.8, 8.92, 19.81], [3.07, 8.98, 20.0], [3.88, 3.26, 20.67], [6.15, 3.46, 20.71], [0.68, 5.62, 21.04], [3.13, 5.55, 21.1], [0.11, 9.81, 22.03], [3.82, 9.66, 22.04], [3.07, 1.92, 22.38], [0.81, 2.27, 22.5], [0.09, 6.2, 23.2], [3.94, 6.3, 23.27], [3.21, 8.28, 23.58], [1.07, 8.24, 23.59], [4.0, 2.85, 24.24], [6.13, 2.94, 24.38], [0.73, 4.86, 24.94], [2.94, 4.78, 24.64], [4.0, 8.89, 25.45], [0.04, 9.33, 25.24], [0.62, 1.55, 25.87], [3.05, 1.27, 26.01], [1.45, 7.12, 48.62], [3.88, 5.83, 48.62], [5.73, 7.94, 47.56], [5.73, 4.97, 47.56], [2.66, 6.47, 47.71], [0.25, 2.74, 46.75], [5.07, 0.33, 46.77], [5.21, 5.2, 45.22], [0.08, 7.73, 45.21], [5.79, 0.08, 44.42], [5.65, 2.99, 44.41], [5.72, 6.46, 44.27], [0.86, 6.04, 43.33], [4.43, 6.89, 43.34], [5.97, 9.35, 42.03], [5.48, 3.57, 42.03], [0.99, 5.5, 41.02], [4.31, 7.43, 41.03], [4.19, 4.0, 41.07], [4.66, 5.25, 40.09], [0.65, 7.68, 40.08], [3.72, 7.68, 38.74], [1.58, 5.25, 38.74], [1.23, 7.43, 37.79], [4.06, 5.5, 37.8], [4.19, 8.93, 37.75], [5.48, 8.5, 36.79], [5.97, 4.42, 36.79], [1.35, 6.89, 35.49], [3.94, 6.04, 35.49], [5.6, 7.97, 34.48], [5.85, 4.97, 34.49], [2.65, 6.47, 34.53], [0.04, 2.79, 33.54], [5.26, 0.29, 33.54], [5.26, 5.22, 32.2], [0.04, 7.71, 32.19], [5.77, 0.06, 31.33], [5.51, 3.08, 31.25], [5.78, 6.45, 31.2], [0.92, 5.99, 30.29], [4.54, 6.87, 30.19], [0.41, 9.13, 29.22], [5.28, 4.13, 28.86], [0.85, 5.5, 27.55], [4.68, 7.29, 27.61], [3.91, 4.01, 27.94], [3.93, 5.13, 26.72], [0.81, 8.03, 26.82], [4.52, 2.2, 48.62], [0.8, 0.9, 48.62], [2.65, 3.01, 47.56], [2.65, 0.04, 47.56], [5.74, 1.54, 47.71], [3.32, 7.67, 46.75], [1.99, 5.25, 46.77], [2.14, 0.27, 45.22], [3.16, 2.81, 45.21], [2.72, 5.01, 44.42], [2.57, 7.92, 44.41], [2.65, 1.54, 44.27], [3.94, 1.11, 43.33], [1.35, 1.96, 43.34], [2.89, 4.43, 42.03], [2.4, 8.5, 42.03], [4.07, 0.58, 41.02], [1.23, 2.5, 41.03], [1.11, 8.93, 41.07], [1.58, 0.32, 40.09], [3.72, 2.76, 40.08], [0.65, 2.75, 38.74], [4.65, 0.32, 38.74], [4.31, 2.5, 37.79], [0.99, 0.57, 37.8], [1.11, 4.0, 37.75], [2.4, 3.58, 36.79], [2.89, 9.35, 36.79], [4.43, 1.96, 35.49], [0.86, 1.11, 35.49], [2.53, 3.04, 34.48], [2.77, 0.04, 34.49], [5.73, 1.54, 34.53], [3.12, 7.71, 33.54], [2.19, 5.22, 33.54], [2.19, 0.29, 32.2], [3.11, 2.79, 32.19], [2.84, 5.0, 31.23], [2.63, 7.93, 31.25], [2.6, 1.55, 31.23], [3.88, 1.15, 30.25], [1.25, 1.99, 30.36], [2.55, 4.21, 28.85], [2.64, 7.64, 28.75], [4.87, 0.41, 28.22], [0.85, 2.48, 28.14], [1.59, 8.72, 28.12], [2.44, 0.25, 27.74], [3.89, 2.46, 27.34]], "relaxed_positions_A": [[5.86, 2.69, 8.15], [3.65, 2.24, 7.38], [2.94, 4.13, 8.32], [0.83, 4.79, 7.9], [5.84, 8.84, 9.18], [3.76, 8.83, 8.51], [3.1, 0.91, 8.96], [0.94, 0.84, 9.03], [4.08, 5.45, 9.71], [0.08, 5.38, 9.8], [0.88, 7.3, 10.21], [3.18, 7.52, 10.25], [3.84, 1.63, 10.88], [6.13, 1.81, 10.9], [0.67, 3.97, 11.33], [3.13, 3.94, 11.39], [0.04, 8.14, 12.34], [3.76, 8.08, 12.38], [3.07, 0.38, 12.68], [0.8, 0.58, 12.72], [6.15, 4.71, 13.39], [3.88, 4.77, 13.58], [3.12, 6.75, 13.92], [0.99, 6.68, 14.0], [4.06, 1.3, 14.53], [0.05, 1.23, 14.61], [0.8, 3.2, 14.95], [3.07, 3.27, 15.14], [3.88, 7.39, 15.81], [6.15, 7.59, 15.85], [0.69, 9.76, 16.17], [3.14, 9.7, 16.24], [0.06, 3.99, 17.15], [3.76, 3.93, 17.23], [3.07, 6.1, 17.55], [0.8, 6.3, 17.58], [6.15, 0.57, 18.25], [3.88, 0.64, 18.45], [3.12, 2.61, 18.78], [0.99, 2.54, 18.86], [4.06, 7.01, 19.4], [0.05, 6.94, 19.48], [0.8, 8.92, 19.81], [3.07, 8.98, 20.0], [3.88, 3.26, 20.67], [6.15, 3.46, 20.71], [0.68, 5.63, 21.05], [3.13, 5.55, 21.09], [0.1, 9.81, 22.01], [3.8, 9.66, 22.06], [3.05, 1.96, 22.39], [0.79, 2.26, 22.51], [0.05, 6.26, 23.19], [3.92, 6.31, 23.29], [3.19, 8.29, 23.59], [1.05, 8.27, 23.63], [3.99, 2.84, 24.26], [6.12, 2.95, 24.38], [0.73, 4.88, 24.92], [2.94, 4.78, 24.64], [3.99, 8.91, 25.48], [0.02, 9.33, 25.31], [0.61, 1.57, 25.89], [3.03, 1.29, 26.01], [1.46, 7.12, 48.6], [3.89, 5.83, 48.6], [5.74, 7.94, 47.54], [5.74, 4.97, 47.54], [2.67, 6.47, 47.7], [0.26, 2.74, 46.73], [5.08, 0.32, 46.75], [5.23, 5.2, 45.2], [0.1, 7.73, 45.2], [5.81, 0.08, 44.4], [5.66, 2.99, 44.4], [5.74, 6.46, 44.26], [0.88, 6.04, 43.32], [4.44, 6.89, 43.32], [5.98, 9.35, 42.01], [5.49, 3.57, 42.02], [1.0, 5.5, 41.01], [4.32, 7.43, 41.01], [4.2, 4.0, 41.06], [4.67, 5.25, 40.07], [0.66, 7.68, 40.07], [3.74, 7.68, 38.73], [1.59, 5.25, 38.72], [1.25, 7.43, 37.78], [4.08, 5.5, 37.78], [4.2, 8.93, 37.73], [5.49, 8.5, 36.78], [5.98, 4.42, 36.78], [1.37, 6.89, 35.47], [3.95, 6.04, 35.47], [5.62, 7.97, 34.47], [5.86, 4.97, 34.47], [2.66, 6.46, 34.52], [0.05, 2.79, 33.53], [5.28, 0.29, 33.53], [5.28, 5.22, 32.18], [0.05, 7.71, 32.18], [5.8, 0.06, 31.31], [5.52, 3.07, 31.23], [5.8, 6.45, 31.19], [0.94, 5.99, 30.28], [4.56, 6.87, 30.19], [0.39, 9.09, 29.22], [5.28, 4.12, 28.9], [0.87, 5.44, 27.46], [4.63, 7.28, 27.53], [3.91, 4.0, 27.97], [3.93, 5.11, 26.75], [0.83, 8.0, 26.83], [4.54, 2.2, 48.6], [0.81, 0.9, 48.6], [2.66, 3.01, 47.54], [2.66, 0.04, 47.54], [5.75, 1.54, 47.7], [3.34, 7.67, 46.73], [2.01, 5.25, 46.75], [2.15, 0.27, 45.2], [3.17, 2.8, 45.2], [2.73, 5.01, 44.4], [2.59, 7.92, 44.4], [2.66, 1.54, 44.26], [3.95, 1.11, 43.32], [1.37, 1.96, 43.32], [2.91, 4.43, 42.01], [2.42, 8.5, 42.02], [4.08, 0.58, 41.01], [1.25, 2.5, 41.01], [1.12, 8.93, 41.06], [1.59, 0.32, 40.07], [3.74, 2.75, 40.07], [0.66, 2.75, 38.73], [4.67, 0.32, 38.72], [4.32, 2.5, 37.78], [1.0, 0.57, 37.78], [1.12, 4.0, 37.73], [2.42, 3.57, 36.78], [2.9, 9.35, 36.78], [4.44, 1.96, 35.47], [0.88, 1.11, 35.47], [2.54, 3.04, 34.47], [2.78, 0.04, 34.47], [5.74, 1.54, 34.52], [3.13, 7.71, 33.53], [2.2, 5.22, 33.53], [2.2, 0.29, 32.18], [3.13, 2.79, 32.18], [2.86, 5.01, 31.2], [2.64, 7.94, 31.23], [2.62, 1.55, 31.21], [3.9, 1.15, 30.24], [1.27, 1.98, 30.34], [2.54, 4.22, 28.87], [2.64, 7.64, 28.79], [4.86, 0.37, 28.2], [0.84, 2.51, 28.14], [1.59, 8.71, 28.14], [2.41, 0.24, 27.77], [3.88, 2.45, 27.38]], "largest_force_eV_per_A": 0.018}, "notes_on_the_results": {"warnings": ["In r²SCAN's narrower gaps the two crystals' bands overlap, so charge that passes between them may make the offsets too small."]}, "run_times": ["structure search with the learned potential PET-MAD and D3 (162 atoms): 612 s on 16 vCPUs (AMD EPYC).", "r²SCAN+rVV10 potentials and edges of a bulk crystal in our DFT code, 2 runs (14 to 16 atoms): 7 to 19 s each on 16 vCPUs (AMD EPYC, Intel Xeon).", "HSE06 band edges of a bulk crystal in our DFT code, 2 runs (14 to 16 atoms): 20 to 22 s each on 16 vCPUs (AMD EPYC, Intel Xeon).", "r²SCAN+rVV10 relaxation of a slab in our DFT code, 3 runs (64 to 162 atoms): 55 to 860 s each on 16 vCPUs (Intel Xeon).", "r²SCAN+rVV10 single point of a slab in our DFT code, 3 runs (64 to 162 atoms): 32 to 537 s each on 16 vCPUs (Intel Xeon)."]}